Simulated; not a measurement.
{"formula": "Y6NiIr", "space_group": "Pmc2_1", "property": "orbital make-up of the electronic states", "method": {"name": "r²SCAN, with Löwdin's projections of the states", "program": "our DFT code", "known_error": "In our tests on 61 crystals, our DFT code and VASP agreed within 0.05 eV on a centre and 1 point on a share nine times in ten, but another choice of orbitals often changes a share by 10 to 60% of itself, and typically moves a centre by 0.1 eV, or by 0.3 for an early metal's d and 0.7 for a metal's p."}, "notes": ["Our DFT code projects the states on free atoms' orbitals, made orthogonal by Löwdin's method, and our own script averages over energy, so counts and shares are approximate.", "A shell's centre is the mean energy of the middle 80% of its filled states, over all its element's atoms, and its marks are the means around their 10% and 90% points. Its count includes its share of the bonds, so a formally empty shell has one too.", "Energies are from the Fermi level, and states are counted down to −12 eV, or −17 for Y 4d. A shell may have gaps between its marks, so its centre is a mean and needn't be a level. Weight in a distant band can pull a mark far out, and the centre too.", "Densities of states are of both spins, and are converged to about 5%, except beside narrow peaks and in dips. Those at the Fermi level are averaged over about 0.1 eV, so beside a steep edge they take in its tail.", "The rest of the states lies in shells that aren't named, such as most elements' outer s, or in no orbital, as between the atoms. Most metals' empty p shells aren't projected on, so their neighbours' counts and shares take in part of that weight.", "The d shell of Y is wide enough to take in part of the neighbours' states, so its weight in the filled states and at the Fermi level can be too high.", "These states are calculated without spin–orbit coupling, which would split Ir 5d."], "caution": "The crystal's structure or ground state is in some doubt; see the notes after the results.", "structure": {"cell": {"a": 9.606, "b": 6.392, "c": 7.037}, "sites": [["Y", "2a", 0, 0.1085, 0], ["Y", "2b", 0.5, 0.3879, 0.0741], ["Y", "4c", 0.1831, 0.4269, 0.3671], ["Y", "4c", 0.3158, 0.0688, 0.7109], ["Ni", "2a", 0, 0.3046, 0.6539], ["Ir", "2b", 0.5, 0.2021, 0.4213]], "relaxed_in": "r²SCAN", "starting_structure": "a guess, made by putting other elements into another crystal's structure, and relaxing or resizing it with learned potentials"}, "values": {"filled_shells": {"Y 4d": {"electrons_per_atom": 2.0, "centre_eV": -1.47, "lower_mark_eV": -3.2, "upper_mark_eV": -0.2}, "Ni 3d": {"electrons_per_atom": 8.9, "centre_eV": -1.99, "lower_mark_eV": -2.3, "upper_mark_eV": -1.5}, "Ir 5d": {"electrons_per_atom": 8.1, "centre_eV": -2.8, "lower_mark_eV": -3.3, "upper_mark_eV": -1.9}}, "states_at_the_fermi_level_per_eV_per_atom": 1.01, "mean_states_per_eV_per_atom_in_ranges_from_the_fermi_level": {"−1.5 to 0 eV": 0.76, "−0.3 to 0 eV": 1.1, "0 to 0.3 eV": 0.91, "0 to 1.5 eV": 1.11}, "shares_at_the_fermi_level_percent": {"Y 4d": 76, "Ni 3d": 4, "Ir 5d": 3, "the rest": 16}, "states_at_the_fermi_level_per_eV_per_atom_of_its_element": {"Y 4d": 1.02, "Ni 3d": 0.36, "Ir 5d": 0.25}}, "ground_state": {"method": "r²SCAN", "program": "our DFT code", "energy_above_hull_meV_per_atom": 8, "magnetic_order": "ferromagnetic"}, "notes_on_the_results": {"notes": ["Within 1.5 eV of the Fermi level the density of states, per eV and atom and averaged over about 0.1 eV, is highest (1.34) at +1.30 eV. Within 1.5 eV of the Fermi level it is lowest (0.43) at −1.10 eV.", "The remaining notes are on the crystal's structure and ground state.", "DFT often gives a metal weak moments that the real one lacks, so this one's may not be real."]}, "run_times": {"this_property": ["Our DFT code, r²SCAN single point with density of states, 2 runs (16 atoms, 120 k-points, 770-point k-mesh for the density of states, spin-polarised): 6.2 to 7.0 min each on 16 vCPUs."]}}